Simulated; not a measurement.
{"formula": "Li3CmBi2", "space_group": "P-3m1", "property": "Bader charges", "method": {"name": "r²SCAN, with Bader's analysis of the density", "program": "our DFT code", "known_error": "In our tests on over 100 crystals, our DFT code's and VASP's mean charges of an element differed by 0.01 e in the median, and by about 0.3 e at most, in perchlorates, where our DFT code's match a calculation with all the electrons."}, "notes": ["A Bader charge is not an oxidation state: in a salt it's usually smaller, and in an alloy it also counts how the atoms share the space.", "Our own script averages the atoms' charges, and gives any maximum of the density on a bond between two like atoms of a non-metal or metalloid to those atoms.", "Electrons between the atoms, as in an electride, count as an atom's unless the density has a maximum there.", "The values leave out spin–orbit coupling.", "The remaining notes are on the crystal's structure and ground state.", "Nearly all the compounds of Cm from which the hull is built are copies of like elements' compounds, so a missing competing phase is likelier than usual.", "r²SCAN can choose the wrong magnetic order in a metal."], "caution": "The crystal's structure or ground state is in some doubt; see the notes after the results.", "structure": {"cell": {"a": 4.67, "c": 7.419}, "sites": [["Li", "1a", 0, 0, 0], ["Li", "2d", "1/3", "2/3", 0.1464], ["Cm", "1b", 0, 0, 0.5], ["Bi", "2d", "1/3", "2/3", 0.7501]], "relaxed_in": "r²SCAN", "starting_structure": "a guess, made by putting other elements into another crystal's structure, with its cell estimated from like compounds, by learned potentials and a fit to DFT's volumes"}, "values": {"mean_charges_e": {"Li": 0.86, "Cm": 1.45, "Bi": -2.02}, "mean_basin_volumes_Å3": {"Li": 4.0, "Cm": 24.2, "Bi": 52.0}}, "ground_state": {"method": "r²SCAN", "program": "our DFT code", "energy_above_hull_meV_per_atom": 0, "magnetic_order": "ferromagnetic", "kind_of_order_is_decided_in_this_method": false}, "notes_on_the_results": {"notes": ["The remaining notes are on the crystal's structure and ground state.", "The magnetic order is undecided, since the lowest states are too close to rank with confidence.", "The gap depends on the order: in r²SCAN and on the same k-points, another state, with opposed spins and no net moment, has a gap of 0.37 eV.", "Spin–orbit coupling takes the ground state's density of states at the Fermi level from 0.03 to 0.07 per eV per atom."]}, "run_times": {"this_property": ["Our DFT code, r²SCAN single point with Bader charges (6 atoms, 756 k-points, spin-polarised): 91 s on 4 vCPUs (Intel Xeon)."]}}